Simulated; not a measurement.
{"material": "P4/mbm YB₄(110) on C2/m As₂Te₃(100)", "family": "metals on semiconductors and insulators", "design": {"substrate": "As2Te3", "film": "YB4", "fit": 1}, "method": "One abrupt interface between two stoichiometric slabs in vacuum, at 0 K, with the film strained to the substrate. Indices are on the axes of each space group's standard setting. Each crystal was relaxed beforehand in r²SCAN+rVV10 in VASP. The learned potential PET-MAD ranked its faces and endings, and with D3 chose the arrangement, and but for magnetic metals and some other magnets set the film's thinning and inner displacements and each slab's far face, which DFT holds as they are. r²SCAN+rVV10 in our DFT code (PAW, 480 eV, dipole correction) relaxed up to 6 Å on each side of the interface, and the same atoms of each slab alone, for up to three pairs of endings. The values are those of the pair with the highest work of separation less the cost of its two cuts, which is the potential's less what the bare slabs gain in DFT. Band edges are those of the unstrained bulk crystals in HSE06, plus any spin–orbit shift from r²SCAN in VASP, lined up by the atoms' potentials in each slab's middle, and followed to the interface along any field there.", "check_against_measurements": {"summary": "The barriers were compared with published measurements on 249 pairs, whatever face was measured and with a pair's two barriers related by its measured gap, and were 0.45 eV off for electrons and 0.53 for holes (root mean square), with the largest misses on wide gaps. Their differences between two substrates under one metal beat predicting none, though for electrons only narrowly without the gaps of over 5 eV, but those between two metals on one substrate didn't: they were 0.44 eV off against 0.38, though 70% of those measured at 0.2 eV or more had the right sign. The works were compared with those of 62 pairs, mostly from liquid drops on ceramics or glass and then raised by 28% (the median by which the solid metals' calculated surface energies exceed their liquids' measured surface tensions), and were 0.76 J/m² too high on average, most of all on nitrides, SiC and diamond, and their differences were worse than predicting none (1.04 against 0.54 J/m²). The dipole is unchecked. Where two metals' barriers were calculated to differ by 0.65 eV or more, the measured difference was typically a third of that, so a ranking of metals is the calculation's, and may not hold in real contacts. The 25 electron barriers that were calculated at 0.6 eV or less, with 1.5 eV or more for holes, were 0.5 eV too low on average. About a fifth of the library was added after this comparison: most of its magnets, ordered alloys and semimetals, every crystal of over 24 atoms, and those with Pr, Nd or a noble gas. Eleven electron barriers with those metals, seven of them Cr's, were then 0.77 eV off, or 0.43 without Cr on BN, which was 2.2 eV too low. Three more were stopped unfinished.", "properties": {"electron barrier": {"bar": "missed, with an error in a change of substrate of 0.63 eV, against a bar of 0.40 and 1.31 for predicting no change", "least_change_taken_as_resolved": "0.65 eV"}, "hole barrier": {"bar": "missed, with an error in a change of substrate of 0.80 eV, against a bar of 0.40 and 1.71 for predicting no change", "least_change_taken_as_resolved": "0.8 eV"}}, "failed": {"a barrier's change between two metals on one substrate": "an error of 0.44 eV, against a bar of 0.40 and 0.38 for predicting no change", "work of separation": "an error in a change of 1.04 J/m², against a bar of 0.45 and 0.54 for predicting no change"}}, "known_limit": "Against measurements of liquid metals on crystals with a gap, this method's works of separation did worse than predicting no change. They are those of ideal, clean faces, and can be many times the measured ones, above all on diamond, SiC and nitrides. Our DFT code often warns that a k-mesh, which is shifted off Γ, lacks the crystal's symmetry. For 107 bulk crystals with that warning, the HSE06 gaps were within 0.1 eV of VASP's. Its effect on the slabs is untested.", "warnings": ["Spin–orbit coupling may close or invert As₂Te₃'s gap, which these edges don't allow for, so they may be out by a few tenths of an eV.", "Nothing tests how far the two crystals would react in time, or whether this interface could be grown. Other faces, endings or oxygen contents can give very different values."], "caution": "Some of these results are doubtful; see the notes after them.", "substrate": {"formula": "As2Te3", "space_group": "C2/m", "lattice_lengths_A": [14.653, 4.022, 10.022], "face": "(100)", "cells_in_the_ending": 1, "outer_planes_before_relaxing": "Te, AsTe at 1.3 Å, AsTe at 2.6 Å", "on_the_relaxed_bare_face": "each element's outermost atom lies at a depth of 0.0 Å for Te and 1.2 Å for As", "hse06_gap_eV": 0.67, "r2scan_rvv10_gap_without_spin_orbit_coupling_eV": 0.57, "spin_orbit_coupling_included": true, "bare_ionisation_energy_eV": 4.88, "bare_electron_affinity_eV": 4.22}, "film": {"formula": "YB4", "space_group": "P4/mbm", "lattice_lengths_A": [7.096, 7.096, 4.013], "face": "(110)", "cells_in_the_ending": 1, "outer_planes_before_relaxing": "Y₂B₂, B at 0.9 Å, B₂ at 1.4 Å, YB₂ at 1.8 Å", "on_the_relaxed_bare_face": "each element's outermost atom lies at a depth of 0.0 Å for Y and 0.0 Å for B", "note": "The lattice lengths are the unstrained crystal's, and the bare levels the strained film's.", "bare_work_function_eV": 2.97}, "fit": "1 cell of YB₄(110) on 1 of As₂Te₃(100), with [001] along [010], in 40.3 Å² and 100 atoms; the film is strained by +0.2% and −0.1% in the plane and +0.1% along its normal", "values": {"electron_barrier_eV": 0.24, "hole_barrier_eV": 0.42, "work_of_separation_J_per_m2": 2.02, "shortest_distance_across_A": 2.04, "interface_dipole_eV": -1.49}, "standard_errors": {}, "definitions": {"electron_barrier_eV": "The substrate's conduction edge less the Fermi level.", "hole_barrier_eV": "The Fermi level less the substrate's valence edge.", "work_of_separation_J_per_m2": "The energy to part the interface into two relaxed slabs, with the film still strained.", "shortest_distance_across_A": "The shortest distance between an atom of the substrate and one of the film.", "interface_dipole_eV": "How far joining raises the film's levels against the substrate's, from where a common vacuum level puts them."}, "search": ["the learned potential PET-MAD, with D3's dispersion, relaxed 32 placings of 2 pairs of endings, and has a work of separation of 2.33 J/m² for this one", "As₂Te₃ ends, before relaxing and in one cell of its face, in Te, AsTe at 1.3 Å, AsTe at 2.6 Å", "YB₄ ends, before relaxing and in one cell of its face, in Y₂B₂, B at 0.9 Å, B₂ at 1.4 Å, YB₂ at 1.8 Å"], "other_endings": ["in the same DFT with YB₄ ending in B, B₂ at 0.6 Å, YB₂ at 0.9 Å, B₄ at 1.6 Å, which ranks 0.23 J/m² behind: electron barrier 0.04 eV, hole barrier 0.63 eV, dipole +0.62 eV and work of separation 1.76 J/m², with a bare work function of 4.88 eV for YB₄ and B–As nearest across (its joined cell's furthest atom, of As, moved 2.27 Å; less sure, for charge in r²SCAN's own bands, a rearranged joined cell and the start of a reaction or of mixing)"], "bonding": "shortest distance across 2.04 Å (B–As, the film's atom first); contacts within 1.17 times their covalent radii and 0.7 Å of both atoms' shortest: B–As 2.5 per nm² at 2.04 Å, B–Te 5.0 per nm² at 2.25–2.35 Å", "structure": {"cell_A": [[4.022, 0.0, 0.0], [0.0, 10.022, 0.0], [0.0, 0.0, 57.6]], "symbols": "Te As Te As Te Te As Te As Te Te As Te As Te Te As Te As Te Te As Te As Te Te As Te As Te Te As Te As Te Te As Te As Te B B B B B Y B B B B Y B B B B B Y Y B B B B B B B Y B B B B Y B B B B B Y Y B B B B B B B Y B B B B Y B B B B B Y Y B B", "substrate_atoms": 40, "positions_from_the_learned_potential_A": [[2.01, 5.13, 6.77], [4.02, 6.5, 7.97], [4.01, 1.83, 8.19], [2.0, 3.48, 9.31], [2.0, 8.78, 9.62], [4.02, 5.36, 10.34], [4.01, 0.61, 10.65], [2.0, 2.27, 11.77], [2.01, 7.55, 11.94], [0.0, 8.96, 13.15], [4.02, 4.61, 14.14], [2.01, 6.02, 15.35], [2.01, 1.3, 15.53], [4.02, 2.95, 16.64], [4.02, 8.18, 16.91], [2.01, 4.8, 17.69], [2.01, 0.01, 17.96], [4.02, 1.66, 19.07], [4.02, 6.96, 19.25], [2.01, 8.37, 20.45], [2.01, 4.02, 21.45], [0.0, 5.43, 22.65], [4.02, 0.71, 22.83], [2.01, 2.36, 23.94], [2.01, 7.59, 24.21], [4.02, 4.21, 25.0], [0.0, 9.44, 25.27], [2.01, 1.07, 26.37], [2.01, 6.37, 26.55], [0.0, 7.78, 27.76], [4.02, 3.43, 28.75], [2.01, 4.92, 29.81], [2.01, 0.23, 29.87], [4.02, 1.89, 31.12], [4.02, 7.36, 31.99], [2.01, 3.69, 32.14], [2.01, 9.11, 32.25], [4.01, 8.71, 35.76], [4.01, 2.27, 35.24], [4.0, 5.0, 35.08], [4.0, 3.68, 50.83], [3.99, 6.95, 50.66], [3.99, 0.42, 50.66], [3.99, 5.21, 50.38], [3.99, 2.15, 50.38], [1.98, 8.69, 50.41], [1.17, 6.25, 49.67], [2.8, 6.25, 49.67], [2.79, 1.12, 49.67], [1.17, 1.12, 49.67], [1.98, 3.68, 49.0], [3.99, 7.27, 48.91], [3.99, 0.09, 48.91], [3.99, 5.54, 48.56], [3.99, 1.83, 48.56], [3.99, 8.69, 47.97], [1.98, 6.86, 47.16], [1.98, 0.5, 47.16], [3.99, 4.56, 47.14], [3.99, 2.81, 47.14], [3.99, 8.7, 46.24], [4.0, 1.86, 45.7], [3.99, 5.51, 45.7], [4.0, 0.12, 45.32], [4.0, 7.25, 45.32], [1.98, 3.68, 45.31], [1.17, 1.18, 44.62], [2.8, 1.18, 44.62], [2.8, 6.19, 44.62], [1.17, 6.19, 44.62], [1.98, 8.7, 43.94], [4.0, 2.24, 43.93], [4.0, 5.13, 43.93], [4.0, 0.5, 43.55], [3.99, 6.87, 43.54], [4.0, 3.68, 42.99], [1.99, 1.85, 42.11], [1.99, 5.51, 42.11], [3.99, 9.57, 42.12], [3.99, 7.82, 42.12], [4.0, 3.68, 41.23], [4.0, 6.89, 40.68], [4.0, 0.48, 40.68], [4.0, 5.13, 40.31], [4.0, 2.24, 40.31], [1.99, 8.7, 40.22], [1.18, 6.2, 39.63], [2.79, 6.19, 39.63], [2.79, 1.18, 39.62], [1.18, 1.17, 39.62], [1.99, 3.69, 39.0], [3.99, 7.25, 38.9], [3.99, 0.12, 38.91], [4.0, 5.53, 38.54], [4.0, 1.84, 38.54], [3.93, 8.7, 38.07], [1.99, 6.61, 37.07], [2.0, 0.79, 37.05], [4.0, 4.49, 37.27], [4.0, 2.82, 37.21]], "relaxed_positions_A": [[2.01, 5.13, 6.77], [4.02, 6.5, 7.97], [4.01, 1.83, 8.19], [2.0, 3.48, 9.31], [2.0, 8.78, 9.62], [4.02, 5.36, 10.34], [4.01, 0.61, 10.65], [2.0, 2.27, 11.77], [2.01, 7.55, 11.94], [0.0, 8.96, 13.15], [4.02, 4.61, 14.14], [2.01, 6.02, 15.35], [2.01, 1.3, 15.53], [4.02, 2.95, 16.64], [4.02, 8.18, 16.91], [2.01, 4.8, 17.69], [2.01, 0.01, 17.96], [4.02, 1.66, 19.07], [4.02, 6.96, 19.25], [2.01, 8.37, 20.45], [2.01, 4.02, 21.45], [0.0, 5.43, 22.65], [4.02, 0.71, 22.83], [2.01, 2.36, 23.94], [2.01, 7.59, 24.21], [4.02, 4.21, 25.0], [0.0, 9.44, 25.27], [2.01, 1.07, 26.37], [2.01, 6.37, 26.55], [0.0, 7.78, 27.76], [4.02, 3.43, 28.75], [2.01, 4.95, 29.73], [2.01, 0.39, 29.97], [4.02, 2.07, 31.27], [4.02, 7.48, 32.0], [2.0, 3.87, 32.15], [2.01, 9.23, 32.33], [4.0, 8.74, 35.78], [4.01, 2.3, 35.31], [4.01, 5.05, 35.15], [4.0, 3.68, 50.92], [4.0, 6.95, 50.76], [4.0, 0.42, 50.76], [4.0, 5.21, 50.48], [4.0, 2.15, 50.48], [1.98, 8.69, 50.5], [1.18, 6.25, 49.77], [2.8, 6.25, 49.77], [2.8, 1.12, 49.77], [1.18, 1.12, 49.77], [1.99, 3.68, 49.09], [4.0, 7.27, 49.01], [4.0, 0.09, 49.01], [4.0, 5.54, 48.66], [4.0, 1.83, 48.66], [4.0, 8.69, 48.07], [1.99, 6.86, 47.25], [1.99, 0.5, 47.26], [4.0, 4.56, 47.24], [4.0, 2.81, 47.24], [4.0, 8.7, 46.34], [4.0, 1.86, 45.8], [4.0, 5.51, 45.8], [4.0, 0.12, 45.42], [4.0, 7.25, 45.41], [1.99, 3.68, 45.41], [1.18, 1.18, 44.72], [2.81, 1.18, 44.72], [2.81, 6.19, 44.72], [1.17, 6.19, 44.72], [1.99, 8.7, 44.04], [4.0, 2.24, 44.03], [4.0, 5.13, 44.03], [4.0, 0.5, 43.64], [4.0, 6.87, 43.64], [4.0, 3.68, 43.09], [1.99, 1.84, 42.21], [1.99, 5.53, 42.2], [4.0, 9.57, 42.21], [4.0, 7.83, 42.21], [4.0, 3.68, 41.33], [4.0, 6.9, 40.77], [4.0, 0.47, 40.77], [4.0, 5.12, 40.39], [4.0, 2.25, 40.4], [1.99, 8.69, 40.33], [1.18, 6.2, 39.72], [2.8, 6.2, 39.72], [2.8, 1.17, 39.72], [1.18, 1.17, 39.72], [1.99, 3.69, 39.15], [4.0, 7.25, 38.98], [4.0, 0.11, 39.0], [4.0, 5.52, 38.63], [4.0, 1.85, 38.64], [4.01, 8.7, 38.14], [1.99, 6.65, 37.18], [1.99, 0.77, 37.16], [4.0, 4.5, 37.33], [4.0, 2.81, 37.29]], "largest_force_eV_per_A": 0.065}, "notes_on_the_results": {"warnings": ["The joined cell has rearranged, moving an atom of As in As₂Te₃ by 3.8 Å, and another search could end elsewhere.", "The crystals have begun to react or mix, and the values include that. These atoms have lost at least half of their shortest bonds to their own crystal, and are bonded to the other: 2 Te of As₂Te₃ (from As to B) and 1 As of As₂Te₃ (from Te to B)."]}, "run_times": ["structure search with the learned potential PET-MAD and D3 (100 atoms): 305 s on 16 vCPUs (Intel Xeon).", "r²SCAN+rVV10 potentials and edges of a bulk crystal in our DFT code (10 atoms): 6 s on 16 vCPUs (AMD EPYC).", "HSE06 band edges of a bulk crystal in our DFT code (10 atoms): 19 s on 16 vCPUs (AMD EPYC).", "r²SCAN+rVV10 relaxation of a slab in our DFT code, 5 runs (40 to 100 atoms): 52 to 970 s each on 16 vCPUs (AMD EPYC, Intel Xeon).", "r²SCAN+rVV10 single point of a slab in our DFT code, 5 runs (40 to 100 atoms): 47 to 622 s each on 16 vCPUs (AMD EPYC, Intel Xeon)."]}